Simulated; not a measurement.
{"formula": "HfV3B4", "space_group": "Pmm2", "property": "Bader charges", "method": {"name": "r²SCAN, with Bader's analysis of the density", "program": "our DFT code", "known_error": "In our tests on over 100 crystals, our DFT code's and VASP's mean charges of an element differed by 0.01 e in the median, and by about 0.3 e at most, in perchlorates, where our DFT code's match a calculation with all the electrons."}, "notes": ["Sites are numbered by element in the order of the structure's list, and are given only where an element's atoms differ by 0.05 e or more.", "A Bader charge is not an oxidation state: in a salt it's usually smaller, and in an alloy it also counts how the atoms share the space.", "Our own script averages the atoms' charges, and gives any maximum of the density on a bond between two like atoms of a non-metal or metalloid to those atoms.", "Electrons between the atoms, as in an electride, count as an atom's unless the density has a maximum there.", "The values leave out spin–orbit coupling."], "structure": {"cell": {"a": 3.023, "b": 3.127, "c": 8.438}, "sites": [["Hf", "1a", 0, 0, 0], ["V", "1b", 0, 0.5, 0.5042], ["V", "1c", 0.5, 0, 0.3078], ["V", "1d", 0.5, 0.5, 0.7774], ["B", "1a", 0, 0, 0.7013], ["B", "1b", 0, 0.5, 0.2286], ["B", "1c", 0.5, 0, 0.5832], ["B", "1d", 0.5, 0.5, 0.1197]], "relaxed_in": "r²SCAN", "starting_structure": "a guess, made by putting other elements into a known structure and scaling its cell"}, "values": {"mean_charges_e": {"Hf": 1.42, "V": 1.02, "B": -1.12}, "charges_of_unlike_sites_e": {"V1": 1.11, "V2": 1.11, "V3": 0.85, "B1": -1.13, "B2": -1.03, "B3": -1.1, "B4": -1.23}, "mean_basin_volumes_Å3": {"Hf": 12.3, "V": 9.6, "B": 9.7}}, "ground_state": {"method": "r²SCAN", "program": "our DFT code", "energy_above_hull_meV_per_atom": 80, "magnetic_order": "none"}, "run_times": {"this_property": ["Our DFT code, r²SCAN single point with Bader charges (8 atoms, 1,056 k-points): 56 s on 4 vCPUs (AMD EPYC)."]}}